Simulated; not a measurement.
{"material": "Pnma Sb₂S₃(101) on Cc Cu₂GeS₃(010)", "family": "junctions of semiconductors and insulators", "design": {"substrate": "Cu2GeS3", "film": "Sb2S3", "fit": 1}, "method": "One abrupt interface between two stoichiometric slabs in vacuum, at 0 K, with the film strained to the substrate. Indices are on the axes of each space group's standard setting. Each crystal was relaxed beforehand in r²SCAN+rVV10 in VASP. The learned potential PET-MAD ranked its faces and endings, and with D3 chose the arrangement, and but for magnetic metals and some other magnets set the film's thinning and inner displacements and each slab's far face, which DFT holds as they are. r²SCAN+rVV10 in our DFT code (PAW, 480 eV, dipole correction) relaxed up to 6 Å on each side of the interface, and the same atoms of each slab alone, for up to three pairs of endings. The values are those of the pair with the highest work of separation less the cost of its two cuts, which is the potential's less what the bare slabs gain in DFT. Band edges are those of the unstrained bulk crystals in HSE06, plus any spin–orbit shift from r²SCAN in VASP, lined up by the atoms' potentials in each slab's middle, and followed to the interface along any field there.", "check_against_measurements": {"summary": "The valence offsets were compared with published measurements on 103 pairs, whatever face was measured, and the conduction offsets on 40, many of them derived from measured gaps. They were 0.91 and 0.93 eV off (root mean square). Half of the valence offsets were within 0.38 eV, but 19 missed by over 1 eV, and the worst by 3.9 eV. Sorted afterwards, those with a face that is said to be made neutral by a partly filled plane, or with a warning of a field, did no better than predicting no change, and those with a gap of over 6 eV were about 1.2 eV off. The work and the dipole are unchecked. About a fifth of the library was added after this comparison: most of its magnets, ordered alloys and semimetals, every crystal of over 24 atoms, and those with Pr, Nd or a noble gas.", "properties": {"valence offset": {"bar": "missed, with a mean error in a change of 0.92 eV, against a bar of 0.35 and 1.76 for predicting no change", "least_change_taken_as_resolved": "0.95 eV"}, "conduction offset": {"bar": "missed, with a mean error in a change of 0.70 eV, against a bar of 0.35 and 1.42 for predicting no change", "least_change_taken_as_resolved": "0.95 eV"}}}, "known_limit": "Our DFT code often warns that a k-mesh, which is shifted off Γ, lacks the crystal's symmetry. For 107 bulk crystals with that warning, the HSE06 gaps were within 0.1 eV of VASP's. Its effect on the slabs is untested.", "warnings": ["Nothing tests how far the two crystals would react in time, or whether this interface could be grown. Other faces, endings or oxygen contents can give very different values."], "substrate": {"formula": "Cu2GeS3", "space_group": "Cc", "lattice_lengths_A": [6.401, 11.17, 6.419], "face": "(010)", "cells_in_the_ending": 1, "outer_planes_before_relaxing": "CuGeS₂, Cu₂S₂ at 1.9 Å", "on_the_relaxed_bare_face": "each element's outermost atom lies at a depth of 0.0 Å for S, 0.7 Å for Ge and 0.8 Å for Cu", "hse06_gap_eV": 1.23, "r2scan_rvv10_gap_without_spin_orbit_coupling_eV": 0.46, "spin_orbit_coupling_included": true, "bare_ionisation_energy_eV": 5.76, "bare_electron_affinity_eV": 4.53}, "film": {"formula": "Sb2S3", "space_group": "Pnma", "lattice_lengths_A": [11.443, 3.839, 11.22], "face": "(101)", "cells_in_the_ending": 1, "outer_planes_before_relaxing": "S, S at 1.3 Å, Sb at 1.7 Å, SbS at 2.1 Å", "on_the_relaxed_bare_face": "each element's outermost atom lies at a depth of 0.0 Å for S and 1.6 Å for Sb", "note": "The lattice lengths are the unstrained crystal's, and the bare levels the strained film's.", "hse06_gap_eV": 1.78, "r2scan_rvv10_gap_without_spin_orbit_coupling_eV": 1.47, "spin_orbit_coupling_included": true, "bare_ionisation_energy_eV": 6.18, "bare_electron_affinity_eV": 4.39}, "fit": "2 cells of Sb₂S₃(101) on 3 of Cu₂GeS₃(010), with [010] along [101], in 116.5 Å² and 264 atoms; the film is strained by −2.3% and −3.1% in the plane and +2.4% along its normal", "values": {"valence_offset_eV": -1.02, "conduction_offset_eV": -0.46, "work_of_separation_J_per_m2": 0.32, "shortest_distance_across_A": 2.32, "interface_dipole_eV": -0.6, "alignment": "staggered (type II), with the lower conduction edge in Sb₂S₃ and the higher valence edge in Cu₂GeS₃"}, "standard_errors": {}, "definitions": {"valence_offset_eV": "The film's valence edge less the substrate's.", "conduction_offset_eV": "The film's conduction edge less the substrate's.", "work_of_separation_J_per_m2": "The energy to part the interface into two relaxed slabs, with the film still strained.", "shortest_distance_across_A": "The shortest distance between an atom of the substrate and one of the film.", "interface_dipole_eV": "How far joining raises the film's levels against the substrate's, from where a common vacuum level puts them."}, "search": ["the learned potential PET-MAD, with D3's dispersion, relaxed 32 placings, and has a work of separation of 0.36 J/m² for this one", "Cu₂GeS₃ ends, before relaxing and in one cell of its face, in CuGeS₂, Cu₂S₂ at 1.9 Å", "Sb₂S₃ ends, before relaxing and in one cell of its face, in S, S at 1.3 Å, Sb at 1.7 Å, SbS at 2.1 Å"], "other_endings": [], "bonding": "shortest distance across 2.32 Å (S–Cu, the film's atom first); contacts within 1.17 times their covalent radii and 0.7 Å of both atoms' shortest: S–Cu 0.9 per nm² at 2.32 Å, S–Ge 0.9 per nm² at 2.44 Å", "structure": {"cell_A": [[-4.305, 6.067, 0.0], [-14.897, -6.067, 0.0], [0.0, 0.0, 61.44]], "symbols": "S S Cu Ge S Cu Cu S Ge Cu S S S S Cu Ge S Cu Cu S Ge Cu S S S S Cu Ge S Cu Cu S Ge Cu S S S S Cu Ge S Cu Cu S Ge Cu S S S S Cu Ge S Cu Cu S Ge Cu S S S S Cu Ge S Cu Cu S Ge Cu S S S S Cu Ge S Cu Cu S Ge Cu S S S S Cu Ge S Cu Cu S Ge Cu S S S S Cu Ge S Cu Cu S Ge Cu S S S S Cu Ge S Cu Cu S Ge Cu S S S S Cu Ge S Cu Cu S Ge Cu S S S S Cu Ge S Cu Cu S Ge Cu S S S S Sb S Sb Sb S Sb S S S S Sb S Sb Sb S Sb S S S S Sb S Sb Sb S Sb S S S S Sb S Sb Sb S Sb S S S S Sb S Sb Sb S Sb S S S S Sb S Sb Sb S Sb S S S S Sb S Sb Sb S Sb S S S S Sb S Sb Sb S Sb S S S S Sb S Sb Sb S Sb S S S S Sb S Sb Sb S Sb S S S S Sb S Sb Sb S Sb S S S S Sb S Sb Sb S Sb S S", "substrate_atoms": 144, "positions_from_the_learned_potential_A": [[-4.15, -0.78, 6.67], [-6.32, 2.34, 6.76], [-5.97, 0.24, 7.45], [-8.18, 3.26, 7.35], [-9.55, 2.24, 8.71], [-3.23, -0.06, 8.66], [-11.72, 2.99, 8.74], [-5.34, 5.29, 8.81], [-6.32, -0.13, 10.59], [-8.55, 3.04, 10.62], [-4.2, -0.74, 10.62], [-6.39, 2.22, 10.63], [-5.35, 5.26, 12.48], [-9.55, 2.28, 12.5], [-3.2, -0.0, 12.51], [-11.66, 2.92, 12.54], [-6.38, 2.26, 14.32], [-6.37, -0.0, 14.33], [-8.52, 3.03, 14.38], [-4.22, -0.77, 14.39], [-3.11, -0.12, 16.17], [-11.75, 3.03, 16.2], [-5.3, 5.31, 16.2], [-9.6, 2.22, 16.23], [-4.25, -0.81, 18.07], [-6.35, 2.28, 18.09], [-6.4, -0.0, 18.1], [-8.46, 2.92, 18.12], [-9.58, 2.26, 19.91], [-3.17, -0.0, 19.92], [-11.72, 3.03, 19.96], [-5.33, 5.3, 19.97], [-6.31, -0.12, 21.76], [-8.55, 3.03, 21.78], [-4.2, -0.76, 21.79], [-6.4, 2.22, 21.81], [-5.35, 5.26, 23.65], [-9.55, 2.29, 23.68], [-3.21, -0.01, 23.7], [-11.66, 2.91, 23.7], [-6.41, 2.24, 25.52], [-6.36, -0.06, 25.6], [-8.6, 2.99, 25.67], [-4.22, -0.8, 25.56], [-3.02, 0.07, 27.25], [-7.04, -2.81, 26.85], [-5.28, 5.33, 27.35], [-9.56, 2.22, 27.64], [-16.95, -0.78, 6.67], [-14.82, -3.73, 6.76], [-14.47, -5.83, 7.45], [-16.68, -2.81, 7.35], [-3.15, 2.24, 8.71], [-16.03, -0.06, 8.66], [-5.32, 2.99, 8.74], [-13.84, -0.78, 8.81], [-4.22, 5.94, 10.59], [-17.04, -3.03, 10.62], [-17.0, -0.74, 10.62], [-14.89, -3.85, 10.63], [-13.85, -0.81, 12.48], [-3.15, 2.28, 12.5], [-16.0, -0.0, 12.51], [-5.26, 2.92, 12.54], [-14.87, -3.8, 14.32], [-19.17, -0.0, 14.33], [-17.02, -3.04, 14.38], [-17.03, -0.77, 14.39], [-15.91, -0.12, 16.17], [-5.35, 3.03, 16.2], [-13.8, -0.76, 16.2], [-3.2, 2.22, 16.23], [-17.05, -0.81, 18.07], [-14.85, -3.79, 18.09], [-4.3, 6.07, 18.1], [-16.96, -3.15, 18.12], [-3.18, 2.26, 19.91], [-15.97, -0.0, 19.92], [-5.32, 3.03, 19.96], [-13.83, -0.77, 19.97], [-19.11, -0.12, 21.76], [-2.15, 3.03, 21.78], [-17.0, -0.76, 21.79], [-14.9, -3.84, 21.81], [-13.84, -0.81, 23.66], [-3.17, 2.27, 23.65], [-15.99, 0.01, 23.68], [-5.28, 2.9, 23.75], [-14.85, -3.78, 25.48], [-19.17, 0.01, 25.5], [-17.01, -3.07, 25.52], [-17.01, -0.78, 25.57], [-15.68, 0.19, 26.99], [-5.21, 3.06, 27.29], [-13.76, -0.67, 27.53], [-3.1, 2.25, 27.39], [-10.55, -0.78, 6.67], [-12.72, 2.34, 6.76], [-12.37, 0.24, 7.45], [-10.28, -2.81, 7.35], [-11.64, -3.83, 8.71], [-9.63, -0.06, 8.66], [-13.81, -3.08, 8.74], [-7.44, -0.78, 8.81], [-12.72, -0.13, 10.59], [-10.64, -3.03, 10.62], [-10.6, -0.74, 10.62], [-12.79, 2.22, 10.63], [-7.45, -0.81, 12.48], [-11.65, -3.79, 12.5], [-9.6, -0.0, 12.51], [-13.76, -3.15, 12.54], [-12.78, 2.26, 14.32], [-12.77, -0.0, 14.33], [-10.62, -3.04, 14.38], [-10.63, -0.77, 14.39], [-9.51, -0.12, 16.17], [-13.85, -3.03, 16.2], [-7.4, -0.76, 16.2], [-11.7, -3.84, 16.23], [-10.65, -0.81, 18.07], [-12.75, 2.28, 18.09], [-12.8, -0.0, 18.1], [-10.56, -3.15, 18.12], [-11.67, -3.8, 19.91], [-9.57, -0.0, 19.92], [-13.82, -3.04, 19.96], [-7.43, -0.77, 19.97], [-12.71, -0.12, 21.76], [-10.65, -3.03, 21.78], [-10.6, -0.76, 21.79], [-12.8, 2.22, 21.81], [-7.44, -0.81, 23.66], [-11.63, -3.78, 23.67], [-9.59, 0.01, 23.67], [-13.75, -3.15, 23.7], [-12.79, 2.26, 25.47], [-12.78, -0.03, 25.55], [-10.67, -3.08, 25.62], [-10.62, -0.79, 25.56], [-9.27, 0.2, 26.95], [-13.42, -2.79, 26.88], [-7.42, -0.73, 27.55], [-11.57, -3.8, 27.6], [-13.91, -5.5, 54.77], [-2.36, 0.47, 53.37], [-15.23, -4.15, 53.15], [-5.1, -1.5, 53.14], [-9.64, 2.12, 52.69], [-6.24, 4.56, 51.64], [-12.57, 2.32, 51.58], [-13.14, -0.37, 51.05], [-4.4, 5.87, 50.69], [-15.58, 0.18, 50.19], [-9.26, 2.38, 50.24], [-3.44, -0.29, 49.53], [-11.73, 2.91, 49.34], [-12.3, 0.22, 48.82], [-1.55, 1.05, 48.7], [-15.19, 0.45, 47.7], [-13.35, -5.09, 47.51], [-7.42, 3.72, 47.23], [-5.38, 5.18, 46.93], [-9.89, 1.96, 46.59], [-4.23, -0.86, 45.51], [-13.03, 2.0, 45.17], [-6.7, -2.61, 44.86], [-15.66, 0.12, 44.58], [-13.82, -5.41, 44.38], [-12.55, 0.03, 43.41], [-1.75, 0.91, 43.32], [-6.65, 4.27, 42.86], [-10.68, 1.39, 42.55], [-4.79, -1.25, 42.0], [-13.42, -5.14, 41.89], [-13.99, 1.32, 41.34], [-15.87, -4.6, 41.04], [-5.87, 4.84, 40.57], [-12.11, 2.68, 40.48], [-4.39, -0.98, 39.5], [-9.0, 2.59, 39.31], [-13.66, -0.74, 39.03], [-11.63, 0.72, 38.73], [-13.98, -5.53, 38.39], [-14.78, 0.75, 37.3], [-2.23, 0.57, 36.97], [-15.09, -4.04, 36.66], [-4.86, -1.31, 36.38], [-9.47, 2.26, 36.18], [-6.08, 4.68, 35.24], [-12.36, 2.49, 35.04], [-12.93, -0.2, 34.5], [-19.07, -0.06, 34.39], [-15.38, 0.34, 33.6], [-9.08, 2.53, 33.68], [-3.18, -0.1, 33.21], [-11.52, 3.08, 32.8], [-12.08, 0.4, 32.26], [-1.29, 1.25, 32.37], [-15.02, 0.6, 31.13], [-13.13, -4.91, 30.78], [-7.13, 3.92, 30.87], [-5.16, 5.38, 30.6], [-4.21, -0.8, 29.09], [-16.06, -2.46, 54.77], [-4.52, 3.51, 53.37], [-17.38, -1.12, 53.15], [-7.26, 1.53, 53.14], [-7.49, -0.91, 52.69], [-4.09, 1.53, 51.64], [-10.41, -0.72, 51.58], [-10.99, -3.41, 51.05], [-2.25, 2.83, 50.69], [-13.42, -2.85, 50.19], [-7.11, -0.65, 50.24], [-5.59, 2.74, 49.53], [-9.58, -0.12, 49.34], [-10.15, -2.81, 48.82], [-3.7, 4.09, 48.7], [-13.04, -2.59, 47.7], [-15.5, -2.05, 47.51], [-5.26, 0.69, 47.23], [-3.23, 2.14, 46.93], [-7.74, -1.07, 46.59], [-6.38, 2.18, 45.51], [-10.88, -1.04, 45.17], [-8.85, 0.42, 44.86], [-13.51, -2.91, 44.58], [-15.97, -2.38, 44.38], [-10.4, -3.0, 43.41], [-3.9, 3.94, 43.32], [-4.49, 1.23, 42.86], [-8.52, -1.64, 42.55], [-6.94, 1.78, 42.0], [-15.57, -2.1, 41.89], [-11.83, -1.71, 41.34], [-18.02, -1.56, 41.04], [-3.71, 1.8, 40.57], [-9.96, -0.35, 40.48], [-6.54, 2.05, 39.5], [-6.85, -0.45, 39.31], [-11.51, -3.77, 39.03], [-9.48, -2.32, 38.73], [-16.14, -2.5, 38.39], [-12.63, -2.28, 37.3], [-4.38, 3.6, 36.97], [-17.25, -1.01, 36.66], [-7.01, 1.73, 36.38], [-7.32, -0.77, 36.18], [-3.92, 1.63, 35.24], [-10.2, -0.54, 35.04], [-10.78, -3.23, 34.5], [-16.95, -3.06, 34.39], [-13.23, -2.69, 33.59], [-6.93, -0.51, 33.68], [-5.4, 2.9, 33.08], [-9.37, 0.04, 32.81], [-9.93, -2.64, 32.26], [-3.47, 4.26, 32.32], [-12.88, -2.45, 31.12], [-15.28, -1.86, 30.76], [-5.01, 0.93, 30.86], [-2.98, 2.29, 30.61], [-6.32, 2.26, 29.2]], "relaxed_positions_A": [[-4.15, -0.78, 6.67], [-6.32, 2.34, 6.76], [-5.97, 0.24, 7.45], [-8.18, 3.26, 7.35], [-9.55, 2.24, 8.71], [-3.23, -0.06, 8.66], [-11.72, 2.99, 8.74], [-5.34, 5.29, 8.81], [-6.32, -0.13, 10.59], [-8.55, 3.04, 10.62], [-4.2, -0.74, 10.62], [-6.39, 2.22, 10.63], [-5.35, 5.26, 12.48], [-9.55, 2.28, 12.5], [-3.2, -0.0, 12.51], [-11.66, 2.92, 12.54], [-6.38, 2.26, 14.32], [-6.37, -0.0, 14.33], [-8.52, 3.03, 14.38], [-4.22, -0.77, 14.39], [-3.11, -0.12, 16.17], [-11.75, 3.03, 16.2], [-5.3, 5.31, 16.2], [-9.6, 2.22, 16.23], [-4.25, -0.81, 18.07], [-6.35, 2.28, 18.09], [-6.4, -0.0, 18.1], [-8.46, 2.92, 18.12], [-9.58, 2.26, 19.91], [-3.17, -0.0, 19.92], [-11.72, 3.03, 19.96], [-5.33, 5.3, 19.97], [-6.31, -0.12, 21.76], [-8.55, 3.03, 21.78], [-4.2, -0.76, 21.79], [-6.4, 2.22, 21.81], [-5.35, 5.26, 23.66], [-9.54, 2.28, 23.69], [-3.21, -0.02, 23.71], [-11.65, 2.91, 23.69], [-6.41, 2.23, 25.52], [-6.37, -0.06, 25.64], [-8.6, 2.93, 25.71], [-4.23, -0.84, 25.57], [-2.99, 0.08, 27.18], [-7.06, -2.8, 26.87], [-5.27, 5.33, 27.36], [-9.59, 2.25, 27.67], [-16.95, -0.78, 6.67], [-14.82, -3.73, 6.76], [-14.47, -5.83, 7.45], [-16.68, -2.81, 7.35], [-3.15, 2.24, 8.71], [-16.03, -0.06, 8.66], [-5.32, 2.99, 8.74], [-13.84, -0.78, 8.81], [-4.22, 5.94, 10.59], [-17.04, -3.03, 10.62], [-17.0, -0.74, 10.62], [-14.89, -3.85, 10.63], [-13.85, -0.81, 12.48], [-3.15, 2.28, 12.5], [-16.0, -0.0, 12.51], [-5.26, 2.92, 12.54], [-14.87, -3.8, 14.32], [-19.17, -0.0, 14.33], [-17.02, -3.04, 14.38], [-17.03, -0.77, 14.39], [-15.91, -0.12, 16.17], [-5.35, 3.03, 16.2], [-13.8, -0.76, 16.2], [-3.2, 2.22, 16.23], [-17.05, -0.81, 18.07], [-14.85, -3.79, 18.09], [-4.3, 6.07, 18.1], [-16.96, -3.15, 18.12], [-3.18, 2.26, 19.91], [-15.97, -0.0, 19.92], [-5.32, 3.03, 19.96], [-13.83, -0.77, 19.97], [-19.11, -0.12, 21.76], [-2.15, 3.03, 21.78], [-17.0, -0.76, 21.79], [-14.9, -3.84, 21.81], [-13.83, -0.81, 23.67], [-3.16, 2.26, 23.66], [-15.99, 0.02, 23.67], [-5.27, 2.9, 23.74], [-14.84, -3.77, 25.5], [-19.15, 0.02, 25.5], [-17.0, -3.05, 25.53], [-17.0, -0.78, 25.57], [-15.62, 0.24, 26.92], [-5.21, 3.06, 27.31], [-13.73, -0.67, 27.56], [-3.09, 2.26, 27.4], [-10.55, -0.78, 6.67], [-12.72, 2.34, 6.76], [-12.37, 0.24, 7.45], [-10.28, -2.81, 7.35], [-11.64, -3.83, 8.71], [-9.63, -0.06, 8.66], [-13.81, -3.08, 8.74], [-7.44, -0.78, 8.81], [-12.72, -0.13, 10.59], [-10.64, -3.03, 10.62], [-10.6, -0.74, 10.62], [-12.79, 2.22, 10.63], [-7.45, -0.81, 12.48], [-11.65, -3.79, 12.5], [-9.6, -0.0, 12.51], [-13.76, -3.15, 12.54], [-12.78, 2.26, 14.32], [-12.77, -0.0, 14.33], [-10.62, -3.04, 14.38], [-10.63, -0.77, 14.39], [-9.51, -0.12, 16.17], [-13.85, -3.03, 16.2], [-7.4, -0.76, 16.2], [-11.7, -3.84, 16.23], [-10.65, -0.81, 18.07], [-12.75, 2.28, 18.09], [-12.8, -0.0, 18.1], [-10.56, -3.15, 18.12], [-11.67, -3.8, 19.91], [-9.57, -0.0, 19.92], [-13.82, -3.04, 19.96], [-7.43, -0.77, 19.97], [-12.71, -0.12, 21.76], [-10.65, -3.03, 21.78], [-10.6, -0.76, 21.79], [-12.8, 2.22, 21.81], [-7.44, -0.82, 23.67], [-11.62, -3.77, 23.68], [-9.58, 0.01, 23.67], [-13.74, -3.15, 23.69], [-12.79, 2.27, 25.47], [-12.77, -0.01, 25.58], [-10.65, -3.08, 25.64], [-10.62, -0.79, 25.55], [-9.22, 0.26, 26.88], [-13.4, -2.77, 26.91], [-7.41, -0.74, 27.58], [-11.56, -3.77, 27.62], [-13.87, -5.46, 54.81], [-2.33, 0.51, 53.41], [-15.2, -4.12, 53.19], [-5.07, -1.47, 53.18], [-9.61, 2.15, 52.73], [-6.2, 4.59, 51.67], [-12.53, 2.35, 51.62], [-13.1, -0.34, 51.09], [-4.37, 5.9, 50.73], [-15.54, 0.21, 50.23], [-9.23, 2.42, 50.27], [-3.41, -0.26, 49.57], [-11.7, 2.95, 49.38], [-12.27, 0.25, 48.86], [-1.52, 1.09, 48.73], [-15.16, 0.48, 47.74], [-13.31, -5.05, 47.55], [-7.38, 3.76, 47.27], [-5.35, 5.21, 46.97], [-9.86, 2.0, 46.63], [-4.2, -0.82, 45.54], [-13.0, 2.03, 45.2], [-6.66, -2.58, 44.9], [-15.63, 0.16, 44.62], [-13.78, -5.38, 44.42], [-12.52, 0.06, 43.45], [-1.71, 0.94, 43.36], [-6.61, 4.3, 42.89], [-10.64, 1.43, 42.59], [-4.75, -1.22, 42.04], [-13.38, -5.1, 41.92], [-13.95, 1.35, 41.38], [-15.83, -4.56, 41.07], [-5.83, 4.87, 40.61], [-12.07, 2.72, 40.52], [-4.36, -0.95, 39.54], [-8.97, 2.62, 39.35], [-13.63, -0.7, 39.07], [-11.6, 0.75, 38.76], [-13.95, -5.5, 38.42], [-14.75, 0.78, 37.34], [-2.19, 0.6, 37.0], [-15.06, -4.01, 36.7], [-4.83, -1.27, 36.42], [-9.44, 2.3, 36.22], [-6.05, 4.71, 35.25], [-12.36, 2.5, 35.02], [-12.93, -0.19, 34.45], [-19.05, -0.02, 34.41], [-15.37, 0.35, 33.52], [-9.06, 2.56, 33.73], [-3.17, -0.08, 33.25], [-11.49, 3.11, 32.8], [-12.05, 0.43, 32.24], [-1.3, 1.25, 32.35], [-15.03, 0.6, 31.03], [-13.14, -4.92, 30.74], [-7.17, 3.91, 30.82], [-5.18, 5.36, 30.61], [-4.22, -0.82, 29.09], [-16.03, -2.43, 54.81], [-4.48, 3.54, 53.41], [-17.35, -1.09, 53.19], [-7.22, 1.56, 53.18], [-7.46, -0.88, 52.73], [-4.05, 1.56, 51.67], [-10.38, -0.68, 51.62], [-10.95, -3.37, 51.09], [-2.22, 2.87, 50.73], [-13.39, -2.82, 50.23], [-7.07, -0.62, 50.27], [-5.56, 2.77, 49.57], [-9.54, -0.09, 49.38], [-10.12, -2.78, 48.86], [-3.67, 4.12, 48.73], [-13.01, -2.55, 47.74], [-15.46, -2.02, 47.55], [-5.23, 0.72, 47.27], [-3.2, 2.18, 46.97], [-7.7, -1.04, 46.63], [-6.35, 2.21, 45.54], [-10.84, -1.0, 45.2], [-8.81, 0.45, 44.9], [-13.48, -2.88, 44.62], [-15.93, -2.34, 44.42], [-10.36, -2.97, 43.45], [-3.87, 3.97, 43.36], [-4.46, 1.27, 42.89], [-8.49, -1.61, 42.59], [-6.91, 1.81, 42.04], [-15.54, -2.07, 41.92], [-11.8, -1.68, 41.38], [-17.99, -1.53, 41.07], [-3.68, 1.84, 40.61], [-9.92, -0.32, 40.52], [-6.51, 2.09, 39.54], [-6.81, -0.41, 39.35], [-11.48, -3.74, 39.07], [-9.44, -2.28, 38.76], [-16.1, -2.47, 38.42], [-12.6, -2.25, 37.34], [-4.35, 3.64, 37.0], [-17.21, -0.97, 36.7], [-6.98, 1.76, 36.42], [-7.28, -0.74, 36.22], [-3.89, 1.67, 35.26], [-10.19, -0.53, 35.03], [-10.78, -3.23, 34.45], [-16.92, -3.04, 34.41], [-13.22, -2.68, 33.5], [-6.9, -0.48, 33.73], [-5.36, 2.93, 33.17], [-9.33, 0.08, 32.81], [-9.9, -2.6, 32.24], [-3.47, 4.26, 32.33], [-12.89, -2.46, 31.01], [-15.3, -1.87, 30.72], [-5.04, 0.91, 30.82], [-3.01, 2.3, 30.61], [-6.34, 2.24, 29.16]], "largest_force_eV_per_A": 0.033}, "run_times": ["structure search with the learned potential PET-MAD and D3 (264 atoms): 613 s on 16 vCPUs (AMD EPYC).", "r²SCAN+rVV10 potentials and edges of a bulk crystal in our DFT code, 2 runs (12 to 20 atoms): 6 to 20 s each on 16 vCPUs (AMD EPYC).", "HSE06 band edges of a bulk crystal in our DFT code, 2 runs (12 to 20 atoms): 18 to 51 s each on 16 vCPUs (AMD EPYC).", "r²SCAN+rVV10 relaxation of a slab in our DFT code, 3 runs (120 to 264 atoms): 128 to 1,163 s each on 16 vCPUs (AMD EPYC).", "r²SCAN+rVV10 single point of a slab in our DFT code (264 atoms): 362 s on 60 vCPUs (Intel Xeon).", "r²SCAN+rVV10 single point of a slab in our DFT code, 2 runs (120 to 144 atoms): 133 to 196 s each on 16 vCPUs (AMD EPYC)."]}